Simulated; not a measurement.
{"property": "nucleation of a metal on a surface: a small cluster, flat against heaped", "metal": "Sn", "atoms": 2, "substrate": "α-cristobalite SiO₂(101) with 4.9 single silanols per nm²", "series": ["Sn clusters on α-cristobalite SiO₂(101) with 4.9 single silanols per nm², by the number of atoms", "Clusters of 2 atoms on α-cristobalite SiO₂(101) with 4.9 single silanols per nm², by the metal", "Clusters of 2 Sn atoms, by the substrate"], "slab": "The slab was cut from the bulk crystal, with two sheets of tetrahedra. Its lowest layers are held at the bulk's places, and their cut bonds are capped with H. Its top was annealed with the learned potential PET-MAD-S 1.6, and r²SCAN+rVV10 then chose among several forms. Its cell has 112 atoms.", "method": "Plane-wave PAW DFT, with a dipole correction, a 2×2 k-mesh and 0.03 eV of Gaussian smearing, from which the energies are extrapolated to none. r²SCAN+rVV10 (cutoff 570 eV) chose the structures. PBEsol (510 eV) and rev-vdW-DF2 (510 eV) relaxed those again wherever they give a value, with no wider search. All are on r²SCAN+rVV10's lattice. HSE06+D3(BJ) (510 eV) gives single points on r²SCAN+rVV10's structures. In the DFT code each final energy had a search for lower electronic states with collinear spins, which doesn't try every magnetic order. There is no spin–orbit, zero-point or thermal term, and no vibrations were calculated. The free atom is in each method's lowest state, which needn't be the real atom's.", "search": "The learned potentials PET-MAD-S v1.6.0 and PET-OMat-S v1.0.0 (with D3) and a third one relaxed 350 random, grown and altered starts, and any that split or came within 4.3 Å of its periodic image was dropped. r²SCAN+rVV10 at 450 eV on a 1×1 k-mesh shifted off Γ began to relax 16 of their low structures, and went on with 8, of which 4 had the full settings. A potential also chose some of the relaxations' steps, but every structure here ends on DFT's own forces (at most 0.06 eV/Å, or 0.08 in the other relaxed methods).", "definitions": "A cluster is heaped if an atom sits on top of others, or stands over 1.2 Å above one and clearly further from the slab, so an upright one counts. Any other is called flat, and can be tilted, puckered or even three-dimensional. Either may be a saddle. One under which a bond of the slab has parted counts apart, as reacted. Reactions, alloying and defects weren't searched for. But for their difference, the energies are of the lower of flat and heaped, and a positive binding is a gain.", "known_errors": "This method missed our own marks against measurements. In r²SCAN+rVV10, dimers' binding on metals had a median error of 47% (0.09 eV; always guessing the measured median gives 34%), too strong in 6 of 14, with the right sign in 10 of 11 changes over 0.1 eV. Lone atoms' binding, nearly all on metals, had a median error of 26% (0.53 eV; always guessing the measured median gives 15%), too strong in 21 of 26, with the right sign in 48 of 62 changes over 0.1 eV. Whether the flat cluster of six is the lower gave the observed wetting in 50 of 59 pairs, and wrongly said 'wets' in 9 and 'does not wet' in 0, while guessing that metals alone are wetted gets 50. No nitride, silica or passivated face was among these. A search of twice the effort from another seed, on 25 random pairs of this sort, ended over 0.1 eV lower for 8 of 129 structures and as much higher for 1 (by at most 1.2 eV, or 11% of that one's binding against free atoms). It found 6 forms that the first hadn't, and missed 3. With a denser mesh (and a metal one layer thicker) or a wider sheet, the binding per atom of 12 clusters of four against free atoms moved by at most 0.09 eV (2%). Heaped less flat moved by at most 0.11 eV (10% of its mean size), but for one case whose new search missed the lowest heap, by 2.0 eV.", "doubts": ["Some of these results are doubtful; see the notes after them."], "energies_eV": {"heaped less flat, for the whole cluster (positive if flat is lower)": {"r²SCAN+rVV10": 0.13, "PBEsol": 0.01, "rev-vdW-DF2": 0.09, "HSE06+D3(BJ)": 0.17}, "binding per atom, against lone adatoms": {"r²SCAN+rVV10": 0.82, "PBEsol": 0.9, "rev-vdW-DF2": 0.88, "HSE06+D3(BJ)": 0.85}, "binding of the last atom, against a lone adatom": {"r²SCAN+rVV10": 1.64, "PBEsol": 1.8, "rev-vdW-DF2": 1.76, "HSE06+D3(BJ)": 1.7}, "binding per atom, against free atoms": {"r²SCAN+rVV10": 1.59, "PBEsol": 1.62, "rev-vdW-DF2": 1.57, "HSE06+D3(BJ)": 1.64}}, "agreement_on_the_sign": {"heaped less flat, for the whole cluster (positive if flat is lower)": "too close to tell, as a value is within 0.05 eV of zero", "binding per atom, against lone adatoms": "all 4 methods agree"}, "structures_in_r²SCAN+rVV10": {"surface_cell_ang": [[12.86, 0.0], [-2.05, 12.69]], "flat": {"shape": "a line", "raised_atoms": 0, "distances_between_neighbours_ang": [2.79], "each_atom's_nearest_in_the_slab_ang": ["H 2.85, H 3.18", "O 2.51"], "heights_over_the_clean_slab's_highest_atom_but_H_ang": [1.44, 1.99], "largest_move_of_a_slab_atom_but_H_ang": 0.38, "bader_charge_e": 0.13, "atoms'_Hirshfeld_moments_muB": [1.1, 0.7], "moment_of_the_cell_muB": 2.0, "highest_filled_and_lowest_empty_level_on_the_mesh_from_the_vacuum_eV": [-4.71, -3.83], "binding_within_the_cluster_lifted_off_and_frozen_eV": 2.55, "binding_of_that_frozen_cluster_to_the_slab_eV": 0.62, "distance_to_its_periodic_image_ang": 10.6, "atoms_from_its_middle_ang": ["Sn 0.45 1.29 -0.27", "Sn -0.45 -1.29 0.27"], "nearest_slab_atoms_ang": ["O 0.72 -2.37 -1.66", "H 2.09 3.37 -1.32", "H 0.68 -3.34 -1.67", "H -2.50 0.50 -1.15"]}, "heaped": {"shape": "a line", "raised_atoms": 1, "distances_between_neighbours_ang": [2.77], "each_atom's_nearest_in_the_slab_ang": ["H 3.42", "H 2.69, O 2.74, O 2.81, H 2.97, H 3.04"], "heights_over_the_clean_slab's_highest_atom_but_H_ang": [3.31, 1.63], "largest_move_of_a_slab_atom_but_H_ang": 0.33, "bader_charge_e": 0.12, "atoms'_Hirshfeld_moments_muB": [1.2, 0.6], "moment_of_the_cell_muB": 2.0, "highest_filled_and_lowest_empty_level_on_the_mesh_from_the_vacuum_eV": [-4.66, -3.57], "binding_within_the_cluster_lifted_off_and_frozen_eV": 2.56, "binding_of_that_frozen_cluster_to_the_slab_eV": 0.49, "distance_to_its_periodic_image_ang": 10.8, "atoms_from_its_middle_ang": ["Sn 1.10 -0.03 0.84", "Sn -1.10 0.03 -0.84"], "nearest_slab_atoms_ang": ["H -3.15 1.22 -2.11", "O 0.18 -1.48 -2.73", "O -0.01 2.12 -2.36", "H 0.79 2.10 -1.82", "H 1.08 -1.42 -2.38"]}}, "states_in_HSE06+D3(BJ)": {"flat": {"moment_of_the_cell_muB": 2.0, "highest_filled_and_lowest_empty_level_on_the_mesh_from_the_vacuum_eV": [-4.83, -3.62]}, "heaped": {"moment_of_the_cell_muB": 2.0, "highest_filled_and_lowest_empty_level_on_the_mesh_from_the_vacuum_eV": [-4.87, -3.4]}, "clean slab": {"band_edges_from_the_vacuum_on_a_2x2_mesh_through_Gamma_eV": [-9.17, -1.4]}, "D3's_part_of_heaped_less_flat_which_can_jump_with_coordination_eV": 0.15}, "lone_adatom": {"binding_against_the_free_atom_eV": {"r²SCAN+rVV10": 0.77, "PBEsol": 0.72, "rev-vdW-DF2": 0.7, "HSE06+D3(BJ)": 0.79}, "in_r²SCAN+rVV10": {"each_atom's_nearest_in_the_slab_ang": ["O 2.39, H 2.74"], "heights_over_the_clean_slab's_highest_atom_but_H_ang": [1.9], "largest_move_of_a_slab_atom_but_H_ang": 0.51, "bader_charge_e": 0.09, "atoms'_Hirshfeld_moments_muB": [1.7], "moment_of_the_cell_muB": 2.0, "highest_filled_and_lowest_empty_level_on_the_mesh_from_the_vacuum_eV": [-4.47, -2.6]}}, "free_atom's_unpaired_electrons": {"r²SCAN+rVV10": 2.0, "PBEsol": 2.0, "rev-vdW-DF2": 2.0, "HSE06+D3(BJ)": 2.0}, "clean_slab_in_r²SCAN+rVV10": {"band_edges_from_the_vacuum_on_a_2x2_mesh_through_Gamma_eV": [-8.31, -1.59]}, "notes_on_the_results": {"doubts": ["The program questioned the state or energy of the free atom in PBEsol (fractionally_occupied_shell) and the free atom in rev-vdW-DF2 (fractionally_occupied_shell)."]}, "run_times": ["relaxations with a learned potential, and not DFT, 6 runs (113 to 114 atoms): 1 to 16 s each on one shared H100.", "search for a cluster's structures on the learned potential PET-MAD-S v1.6.0, 2 runs (113 to 114 atoms): 404 to 697 s each on 8 vCPUs (AMD EPYC, Intel Xeon).", "search for a cluster's structures on the learned potential PET-OMat-S v1.0.0, 2 runs (113 to 114 atoms): 558 to 861 s each on 8 vCPUs (AMD EPYC).", "r²SCAN+rVV10 points of a first look at a cluster, in the DFT code, 17 runs (113 to 114 atoms): 94 to 1,198 s each on 8 vCPUs (AMD EPYC, Intel Xeon).", "r²SCAN+rVV10 points of a first look at a cluster (first steps chosen on PET-MAD-S v1.6.0, corrected to them), in the DFT code, 3 runs (113 to 114 atoms): 182 to 233 s each on 8 vCPUs (AMD EPYC).", "r²SCAN+rVV10 points of a first look at a cluster (first steps chosen on PET-OMat-S v1.0.0, corrected to them), in the DFT code, 4 runs (113 to 114 atoms): 141 to 548 s each on 8 vCPUs (AMD EPYC, Intel Xeon).", "r²SCAN+rVV10 points that relax a cluster, in the DFT code, 11 runs (113 to 114 atoms): 102 to 484 s each on 8 vCPUs (AMD EPYC, Intel Xeon).", "r²SCAN+rVV10 points that relax a cluster, with the search for lower states, in the DFT code, 6 runs (113 to 114 atoms): 295 to 2,414 s each on 16 vCPUs (AMD EPYC, Intel Xeon, Intel Xeon 6975P-C).", "PBEsol points that relax a cluster, with the search for lower states, in the DFT code, 3 runs (113 to 114 atoms): 328 to 572 s each on 16 vCPUs (AMD EPYC 9755, Intel Xeon).", "rev-vdW-DF2 points that relax a cluster, with the search for lower states, in the DFT code, 3 runs (113 to 114 atoms): 183 to 359 s each on 16 vCPUs (AMD EPYC, Intel Xeon 6975P-C).", "HSE06+D3(BJ) single point of a cluster on its slab, with the search for lower states, in the DFT code, 3 runs (113 to 114 atoms): 1,766 to 2,258 s each on 32 vCPUs (AMD EPYC 9755, Intel Xeon).", "r²SCAN+rVV10 single points of a cluster lifted off its slab, with the search for lower states, in the DFT code, 2 runs (2 atoms): 83 to 100 s each on 8 vCPUs (AMD EPYC 9755).", "r²SCAN+rVV10 relaxation of a clean slab (112 atoms): 195 s on 16 vCPUs (AMD EPYC).", "test of whether clusters break a slab's bonds, on the learned potential PET-MAD-S v1.6.0 (116 atoms): 277 s on 4 vCPUs (AMD EPYC).", "test of whether clusters break a slab's bonds, on the learned potential PET-OMat-S v1.0.0 (116 atoms): 348 s on 4 vCPUs (AMD EPYC).", "drawing of a cluster's random starts, 14 runs (113 to 118 atoms): 2 to 3 s each on 4 vCPUs (AMD EPYC, Intel Xeon).", "r²SCAN+rVV10 points that relax a cluster (first steps chosen on PET-MAD-S v1.6.0, corrected to them), in the DFT code (113 atoms): 682 s on 8 vCPUs (AMD EPYC).", "PBEsol relaxation of a clean slab, 2 runs (112 atoms): 44 to 84 s each on 16 vCPUs (AMD EPYC).", "rev-vdW-DF2 relaxation of a clean slab, 2 runs (112 atoms): 49 to 113 s each on 16 vCPUs (AMD EPYC).", "r²SCAN+rVV10 single point of a clean slab, with the search for lower states, in the DFT code (112 atoms): 94 s on 16 vCPUs (AMD EPYC).", "r²SCAN+rVV10 states of a free atom in the DFT code (1 atoms): 113 s on 8 vCPUs (AMD EPYC).", "r²SCAN+rVV10 single point of a clean slab, for its band edges, in the DFT code (112 atoms): 8 s on one H200.", "PBEsol single point of a clean slab, with the search for lower states, in the DFT code (112 atoms): 57 s on 16 vCPUs (AMD EPYC).", "PBEsol states of a free atom in the DFT code (1 atoms): 78 s on 8 vCPUs (AMD EPYC).", "rev-vdW-DF2 single point of a clean slab, with the search for lower states, in the DFT code (112 atoms): 94 s on 16 vCPUs (AMD EPYC).", "rev-vdW-DF2 states of a free atom in the DFT code (1 atoms): 86 s on 8 vCPUs (AMD EPYC).", "HSE06+D3(BJ) single point of a clean slab, with the search for lower states, in the DFT code (112 atoms): 38 s on one H200.", "HSE06+D3(BJ) states of a free atom in the DFT code (1 atoms): 126 s on 8 vCPUs (AMD EPYC).", "HSE06+D3(BJ) single point of a clean slab, for its band edges, in the DFT code (112 atoms): 12 s on one H200."]}